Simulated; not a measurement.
{"formula": "Ba3GaO", "space_group": "Pnma", "property": "plasma frequency and Fermi velocity", "method": {"name": "r²SCAN+rVV10", "program": "The DFT code and BoltzTraP2 26.3.1", "known_error": "In our tests on 28 metals, its plasma frequencies missed the measured ones by 13% in the median and were mostly too high, most of all in the magnets Fe and FeSn, at 1.7 and 2.6 times the measured."}, "notes": ["BoltzTraP2 interpolated the bands from 2916 irreducible k-points. The sums over the Fermi surface are at 300 K, without spin–orbit coupling. The plasma frequency is Drude's, unscreened. All electrons are taken to have one mean free path λ, which isn't calculated. Correlations that make electrons heavier are left out."], "structure": {"cell": {"a": 7.641, "b": 10.701, "c": 7.594}, "sites": [["Ba", "4c", 0.005, 0.25, 0.072], ["Ba", "8d", 0.2369, 0.0361, 0.7352], ["Ga", "4c", 0.4851, 0.25, 0.9916], ["O", "4a", 0, 0, 0]], "relaxed_in": "r²SCAN+rVV10", "starting_structure": "a guess, made by putting other elements into another crystal's structure, and relaxing or resizing it with learned potentials"}, "values": {"plasma_frequency_eV": 2.53, "rms_fermi_velocity_1e5_m_per_s": 2.94, "resistivity_times_mean_free_path_1e-16_ohm_m2": 24.4, "lowest_plasma_frequency_eV": 2.42, "highest_plasma_frequency_eV": 2.6, "resistivity_times_mean_free_path_along_best_axis_1e-16_ohm_m2": 23.6, "resistivity_times_mean_free_path_along_worst_axis_1e-16_ohm_m2": 25.8}, "ground_state": {"method": "r²SCAN+rVV10", "program": "dft", "energy_above_hull_meV_per_atom": 0, "magnetic_order": "none"}, "notes_on_the_results": {"notes": ["The plasma frequency is 2.60 eV along a, 2.57 along c and 2.42 along b, with a root mean square of 2.53. On their own k-mesh, these sums have 0.88 states per eV and atom at the Fermi level.", "The resistivity times λ is 23.6 × 10⁻¹⁶ Ω m² along c, 23.9 along a and 25.8 along b, with a harmonic mean of 24.4."]}, "run_times": {"this_property": ["r²SCAN+rVV10 single point with band energies, 12 runs (20 atoms, 72 k-points): from 19 s (bands at 32 k-points) to 3.0 min (bands at 1,458 k-points) on 16 vCPUs (AMD EPYC), summing to 15 min.", "BoltzTraP2, band interpolation and Boltzmann transport, 6 runs (20 atoms): from 2 s (9 bands, 32 irreducible k-points) to 54 s (10 bands, 2,916 irreducible k-points) on 4 vCPUs (AMD EPYC), summing to 73 s.", "Together these used 4.1 vCPU-hours."]}}